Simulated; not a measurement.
{"series": "Diffusion of Ag along the Σ5 (310)[001] symmetric tilt boundary of metals", "what_changes": "the host", "about": "These values are gathered from the members' own records, and the series may have further members that aren't given here. A pair of members is compared in the methods that have both. The methods disagree on it if two put it in opposite orders, each by more than any stated margin, and it's otherwise too close to tell if one is within that margin. Signs are counted likewise. A percentage is null where the mean size is within the margin. Agreement between methods doesn't show that they're right.", "quantities": [{"quantity": "activation energy in the easiest direction, in eV", "methods_and_checks": [{"for": ["Ni (fcc)"], "about": "Each activation energy counts from the lowest state in its own cell, so a boundary that binds the mover can have a higher one than the crystal and still carry more. H, B, C, N and O were made to travel only as interstitials. This sort missed its lab check, of activation energies in metals. Differences between guests in one metal were off by 0.41 eV, or 148% of their measured size. Differences between metals' self-diffusion were off by 0.50 eV, or 54% of their measured size. Most guests' measurements are of the triple product, which includes segregation, and were compared with the route's top over the guest in the perfect crystal. The median of three of our higher-energy boundaries stood for a polycrystal. Each was taken in its easiest direction, though a real polycrystal needs the harder ones too."}, {"for": ["Cu (fcc)", "Mo (bcc)", "Rh (fcc)", "Ir (fcc)", "Au (fcc)"], "about": "r²SCAN forms and saddles in the DFT code, from a learned potential's search, with the other methods as single points on those structures, scaled to their own lattices. They're at 0 K, with one defect in a small periodic cell. Each activation energy counts from the lowest state in its own cell, so a boundary that binds the mover can have a higher one than the crystal and still carry more. H, B, C, N and O were made to travel only as interstitials. This sort missed its lab check, of activation energies in metals. Differences between guests in one metal were off by 0.41 eV, or 148% of their measured size. Differences between metals' self-diffusion were off by 0.50 eV, or 54% of their measured size. Most guests' measurements are of the triple product, which includes segregation, and were compared with the route's top over the guest in the perfect crystal. The median of three of our higher-energy boundaries stood for a polycrystal. Each was taken in its easiest direction, though a real polycrystal needs the harder ones too."}], "members": [{"member": "Ni (fcc)"}, {"member": "Cu (fcc)", "note": "For Ag as an interstitial, or on a site beside an interstitial Cu atom, at the boundary: its highest hop along [001] moves 3 atoms at once, by 7.5 Å in all, in a cell only 9.1 Å wide, so its barrier may depend on that width.", "r²SCAN": 1.56, "PBEsol": 1.55, "RPBE": 1.34}, {"member": "Mo (bcc)", "r²SCAN": 2.53, "PBEsol": 2.45, "RPBE": 2.32}, {"member": "Rh (fcc)", "note": "For Ag as an interstitial, or on a site beside an interstitial Rh atom, at the boundary: its highest hop along [001] moves 7 atoms at once, by 9.3 Å in all, in a cell only 9.7 Å wide, so its barrier may depend on that width.", "r²SCAN": 2.08, "PBEsol": 2.1, "RPBE": 1.9}, {"member": "Ir (fcc)", "r²SCAN": 3.02, "PBEsol": 3.0, "RPBE": 2.81}, {"member": "Au (fcc)", "r²SCAN": 0.7, "PBEsol": 0.82, "RPBE": 0.55}]}, {"quantity": "segregation energy of the lowest state, in eV (negative where it's bound)", "methods_and_checks": [{"for": ["Ni (fcc)"], "about": "Each activation energy counts from the lowest state in its own cell, so a boundary that binds the mover can have a higher one than the crystal and still carry more. H, B, C, N and O were made to travel only as interstitials. This sort missed its lab check, of activation energies in metals. Differences between guests in one metal were off by 0.41 eV, or 148% of their measured size. Differences between metals' self-diffusion were off by 0.50 eV, or 54% of their measured size. Most guests' measurements are of the triple product, which includes segregation, and were compared with the route's top over the guest in the perfect crystal. The median of three of our higher-energy boundaries stood for a polycrystal. Each was taken in its easiest direction, though a real polycrystal needs the harder ones too."}, {"for": ["Cu (fcc)", "Mo (bcc)", "Rh (fcc)", "Ir (fcc)", "Au (fcc)"], "about": "r²SCAN forms and saddles in the DFT code, from a learned potential's search, with the other methods as single points on those structures, scaled to their own lattices. They're at 0 K, with one defect in a small periodic cell. Each activation energy counts from the lowest state in its own cell, so a boundary that binds the mover can have a higher one than the crystal and still carry more. H, B, C, N and O were made to travel only as interstitials. This sort missed its lab check, of activation energies in metals. Differences between guests in one metal were off by 0.41 eV, or 148% of their measured size. Differences between metals' self-diffusion were off by 0.50 eV, or 54% of their measured size. Most guests' measurements are of the triple product, which includes segregation, and were compared with the route's top over the guest in the perfect crystal. The median of three of our higher-energy boundaries stood for a polycrystal. Each was taken in its easiest direction, though a real polycrystal needs the harder ones too."}], "members": [{"member": "Ni (fcc)"}, {"member": "Cu (fcc)", "note": "For Ag as an interstitial, or on a site beside an interstitial Cu atom, at the boundary: its highest hop along [001] moves 3 atoms at once, by 7.5 Å in all, in a cell only 9.1 Å wide, so its barrier may depend on that width.", "r²SCAN": -0.79, "PBEsol": -0.77, "RPBE": -0.66}, {"member": "Mo (bcc)", "r²SCAN": -0.73, "PBEsol": -0.67, "RPBE": -0.69}, {"member": "Rh (fcc)", "note": "For Ag as an interstitial, or on a site beside an interstitial Rh atom, at the boundary: its highest hop along [001] moves 7 atoms at once, by 9.3 Å in all, in a cell only 9.7 Å wide, so its barrier may depend on that width.", "r²SCAN": -0.75, "PBEsol": -0.72, "RPBE": -0.71}, {"member": "Ir (fcc)", "r²SCAN": -1.04, "PBEsol": -0.98, "RPBE": -1.0}, {"member": "Au (fcc)", "r²SCAN": -0.03, "PBEsol": -0.02, "RPBE": -0.05}]}, {"quantity": "activation energy in the easiest direction less the perfect crystal's, in eV", "methods_and_checks": [{"for": ["Ni (fcc)"], "about": "Each activation energy counts from the lowest state in its own cell, so a boundary that binds the mover can have a higher one than the crystal and still carry more. H, B, C, N and O were made to travel only as interstitials. This sort missed its lab check, of activation energies in metals. Differences between guests in one metal were off by 0.41 eV, or 148% of their measured size. Differences between metals' self-diffusion were off by 0.50 eV, or 54% of their measured size. Most guests' measurements are of the triple product, which includes segregation, and were compared with the route's top over the guest in the perfect crystal. The median of three of our higher-energy boundaries stood for a polycrystal. Each was taken in its easiest direction, though a real polycrystal needs the harder ones too."}, {"for": ["Cu (fcc)", "Mo (bcc)", "Rh (fcc)", "Ir (fcc)", "Au (fcc)"], "about": "r²SCAN forms and saddles in the DFT code, from a learned potential's search, with the other methods as single points on those structures, scaled to their own lattices. They're at 0 K, with one defect in a small periodic cell. Each activation energy counts from the lowest state in its own cell, so a boundary that binds the mover can have a higher one than the crystal and still carry more. H, B, C, N and O were made to travel only as interstitials. This sort missed its lab check, of activation energies in metals. Differences between guests in one metal were off by 0.41 eV, or 148% of their measured size. Differences between metals' self-diffusion were off by 0.50 eV, or 54% of their measured size. Most guests' measurements are of the triple product, which includes segregation, and were compared with the route's top over the guest in the perfect crystal. The median of three of our higher-energy boundaries stood for a polycrystal. Each was taken in its easiest direction, though a real polycrystal needs the harder ones too."}], "members": [{"member": "Ni (fcc)"}, {"member": "Cu (fcc)", "note": "For Ag as an interstitial, or on a site beside an interstitial Cu atom, at the boundary: its highest hop along [001] moves 3 atoms at once, by 7.5 Å in all, in a cell only 9.1 Å wide, so its barrier may depend on that width.", "r²SCAN": -0.24, "PBEsol": -0.37, "RPBE": -0.22}, {"member": "Mo (bcc)", "r²SCAN": -1.42, "PBEsol": -1.35, "RPBE": -1.21}, {"member": "Rh (fcc)", "note": "For Ag as an interstitial, or on a site beside an interstitial Rh atom, at the boundary: its highest hop along [001] moves 7 atoms at once, by 9.3 Å in all, in a cell only 9.7 Å wide, so its barrier may depend on that width.", "r²SCAN": -1.37, "PBEsol": -1.72, "RPBE": -1.3}, {"member": "Ir (fcc)", "r²SCAN": -1.02, "PBEsol": -1.41, "RPBE": -0.97}, {"member": "Au (fcc)", "r²SCAN": -0.28, "PBEsol": -0.48, "RPBE": -0.24}]}, {"quantity": "activation energy of that mover's dilute flux in the easiest direction less the perfect crystal's, in eV (with the segregation energy counted)", "methods_and_checks": [{"for": ["Ni (fcc)"], "about": "Each activation energy counts from the lowest state in its own cell, so a boundary that binds the mover can have a higher one than the crystal and still carry more. H, B, C, N and O were made to travel only as interstitials. This sort missed its lab check, of activation energies in metals. Differences between guests in one metal were off by 0.41 eV, or 148% of their measured size. Differences between metals' self-diffusion were off by 0.50 eV, or 54% of their measured size. Most guests' measurements are of the triple product, which includes segregation, and were compared with the route's top over the guest in the perfect crystal. The median of three of our higher-energy boundaries stood for a polycrystal. Each was taken in its easiest direction, though a real polycrystal needs the harder ones too."}, {"for": ["Cu (fcc)", "Mo (bcc)", "Rh (fcc)", "Ir (fcc)", "Au (fcc)"], "about": "r²SCAN forms and saddles in the DFT code, from a learned potential's search, with the other methods as single points on those structures, scaled to their own lattices. They're at 0 K, with one defect in a small periodic cell. Each activation energy counts from the lowest state in its own cell, so a boundary that binds the mover can have a higher one than the crystal and still carry more. H, B, C, N and O were made to travel only as interstitials. This sort missed its lab check, of activation energies in metals. Differences between guests in one metal were off by 0.41 eV, or 148% of their measured size. Differences between metals' self-diffusion were off by 0.50 eV, or 54% of their measured size. Most guests' measurements are of the triple product, which includes segregation, and were compared with the route's top over the guest in the perfect crystal. The median of three of our higher-energy boundaries stood for a polycrystal. Each was taken in its easiest direction, though a real polycrystal needs the harder ones too."}], "members": [{"member": "Ni (fcc)"}, {"member": "Cu (fcc)", "note": "For Ag as an interstitial, or on a site beside an interstitial Cu atom, at the boundary: its highest hop along [001] moves 3 atoms at once, by 7.5 Å in all, in a cell only 9.1 Å wide, so its barrier may depend on that width.", "r²SCAN": -1.03, "PBEsol": -1.13, "RPBE": -0.88}, {"member": "Mo (bcc)", "r²SCAN": -2.15, "PBEsol": -2.02, "RPBE": -1.9}, {"member": "Rh (fcc)", "note": "For Ag as an interstitial, or on a site beside an interstitial Rh atom, at the boundary: its highest hop along [001] moves 7 atoms at once, by 9.3 Å in all, in a cell only 9.7 Å wide, so its barrier may depend on that width.", "r²SCAN": -2.12, "PBEsol": -2.44, "RPBE": -2.01}, {"member": "Ir (fcc)", "r²SCAN": -2.05, "PBEsol": -2.4, "RPBE": -1.97}, {"member": "Au (fcc)", "r²SCAN": -0.31, "PBEsol": -0.5, "RPBE": -0.29}]}]}